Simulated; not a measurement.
{"formula": "LaPoI", "space_group": "Pmmn", "property": "band gap", "method": {"name": "HSE06, without phonons or spin–orbit coupling, but for the values that name the coupling", "program": "dft", "known_error": "We have no test against measurement on compounds of Po or At, and in our tests on 56 of Tl, Pb or Bi, HSE06 without spin–orbit coupling missed the measured gap by 0.5 eV on average, and was usually too wide."}, "notes": ["HSE06's band edges were sought on its k-mesh, at points where the ground state's bands lie at or near their edges, and where its own levels pointed to a narrower gap. So a place that symmetry doesn't fix is usually taken from those bands, and is only rough.", "The change that spin–orbit coupling makes to the gap is from HSE06 made self-consistent with it.", "In our tests on 16 gaps under 4 eV, HSE06 with the coupling was 0.2 eV narrower than measured on average, and it can be 1 eV narrower in an ionic crystal.", "Coordinates of k are in the reciprocal axes of the conventional cell.", "The remaining notes are on the crystal's structure and ground state.", "Nearly all the compounds of Po from which the hull is built are copies of like elements' compounds, so a missing competing phase is likelier than usual."], "structure": {"origin_choice": 2, "cell": {"a": 4.663, "b": 6.5, "c": 8.785}, "sites": [["La", "2a", 0.25, 0.25, 0.1496], ["Po", "2b", 0.25, 0.75, 0.118], ["I", "2b", 0.25, 0.75, 0.6034]], "relaxed_in": "r²SCAN+rVV10", "starting_structure": "a guess, made by putting other elements into another crystal's structure, with its cell estimated from like compounds, by learned potentials and a fit to DFT's volumes"}, "values": {"band_gap_eV": 2.19, "gap_type": "indirect, but nearly direct", "valence_top_at": "zone-boundary point k = (0, 0, 0.5)", "conduction_bottom_at": "near k = (0.45, 0, 0)", "least_direct_gap_eV": 2.22, "least_direct_gap_at": "Γ", "band_gap_with_spin_orbit_eV": 1.5, "gap_type_with_spin_orbit": "indirect", "least_direct_gap_with_spin_orbit_eV": 1.55}, "ground_state": {"method": "r²SCAN+rVV10", "program": "dft", "energy_above_hull_meV_per_atom": 72, "band_gap_eV": 1.92, "band_gap_with_spin_orbit_eV": 1.33, "magnetic_order": "none"}, "run_times": {"this_property": ["HSE06 single point with band energies, 2 runs (6 atoms): 12 s (18 k-points, bands at 3 k-points) and 19 s (54 k-points, bands at 7 k-points) on 16 vCPUs.", "HSE06+SOC single point with band energies (6 atoms, 18 k-points, bands at 3 k-points): 5.1 min on 16 vCPUs (Intel Xeon).", "Together these used 90 vCPU-minutes."]}}